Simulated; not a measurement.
{"formula": "Ba3PdAl10O20", "space_group": "C2/m", "property": "orbital make-up of the electronic states", "method": {"name": "r²SCAN, with Löwdin's projections of the states", "program": "our DFT code", "known_error": "In our tests on 61 crystals, our DFT code and VASP agreed within 0.05 eV on a centre and 1 point on a share nine times in ten, but another choice of orbitals often changes a share by 10 to 60% of itself, and typically moves a centre by 0.1 eV, or by 0.3 for an early metal's d and 0.7 for a metal's p."}, "notes": ["Our DFT code projects the states on free atoms' orbitals, made orthogonal by Löwdin's method, and our own script averages over energy, so counts and shares are approximate.", "A shell's centre is the mean energy of the middle 80% of its filled states, over all its element's atoms, and its marks are the means around their 10% and 90% points. Its count includes its share of the bonds, so a formally empty shell has one too.", "What a shell has below the lowest energy that is counted, as in the 2s bands of N, O and F, is left out, so its count can be short.", "Energies are from the valence-band top, and states are counted down to −12 eV, or −17 for Ba 5p. A shell may have gaps between its marks, so its centre is a mean and needn't be a level. Weight in a distant band can pull a mark far out, and the centre too.", "The shares of the highest filled and the lowest empty state are means over any states that are degenerate with them. Those within 0.3 eV can differ, since a flatter band nearby can outweigh that state.", "The rest of the states lies in shells that aren't named, such as most elements' outer s, or in no orbital, as between the atoms. Most metals' empty p shells aren't projected on, so their neighbours' counts and shares take in part of that weight.", "The empty d shell of Ba is projected on for the shares, and not for the counts.", "The d shell of Ba is wide enough to take in part of the neighbours' states, so its weight in the filled states can be too high.", "These states are calculated without spin–orbit coupling, which would split Ba 5p.", "The remaining notes are on the crystal's structure and ground state.", "In our tests on compounds of Rh, Ir, Pd, Pt or Au with oxygen or a halogen, the gap in r²SCAN was typically 30 to 50% narrower than HSE06's, which may itself be too wide."], "structure": {"cell": {"a": 15.597, "b": 11.328, "c": 5.031, "beta": 107.85}, "sites": [["Ba", "2a", 0, 0, 0], ["Ba", "4i", 0.2773, 0, 0.2553], ["Pd", "2b", 0, 0.5, 0], ["Al", "4h", 0, 0.3651, 0.5], ["Al", "8j", 0.1357, 0.287, 0.1647], ["Al", "8j", 0.147, 0.14, 0.6605], ["O", "4i", 0.1066, 0, 0.5331], ["O", "4i", 0.436, 0, 0.5967], ["O", "8j", 0.0702, 0.3753, 0.8817], ["O", "8j", 0.0855, 0.2553, 0.4344], ["O", "8j", 0.138, 0.1518, 0.999], ["O", "8j", 0.2387, 0.3563, 0.3085]], "relaxed_in": "r²SCAN", "starting_structure": "a guess, made by putting other elements into another crystal's structure, and relaxing or resizing it with learned potentials"}, "values": {"filled_shells": {"Ba 5p": {"electrons_per_atom": 5.9, "centre_eV": -10.64, "lower_mark_eV": -10.8, "upper_mark_eV": -9.4}, "Pd 4d": {"electrons_per_atom": 7.9, "centre_eV": -3.63, "lower_mark_eV": -6.3, "upper_mark_eV": -0.6}, "Al 3p": {"electrons_per_atom": 0.7, "centre_eV": -3.85, "lower_mark_eV": -6.1, "upper_mark_eV": -1.9}, "O 2p": {"electrons_per_atom": 5.2, "centre_eV": -2.79, "lower_mark_eV": -5.5, "upper_mark_eV": -1.0}}, "shares_within_0.3_eV_of_the_valence_band_top_percent": {"O 2p": 71, "Pd 4d": 23, "Ba 5d": 2, "Al 3p": 1, "the rest": 3}, "shares_within_0.3_eV_of_the_conduction_band_bottom_percent": {"O 2p": 47, "Pd 4d": 42, "Al 3p": 2, "Ba 5d": 1, "the rest": 8}, "shares_of_the_highest_filled_state_percent": {"O 2p": 69, "Pd 4d": 24, "Ba 5d": 2, "Al 3p": 1, "the rest": 3}, "shares_of_the_lowest_empty_state_percent": {"O 2p": 46, "Pd 4d": 43, "Al 3p": 2, "Ba 5d": 2, "the rest": 7}}, "ground_state": {"method": "r²SCAN", "program": "our DFT code", "energy_above_hull_meV_per_atom": 0, "magnetic_order": "none"}, "notes_on_the_results": {"notes": ["The highest energy at which Ba 5p holds most of the states is −10.40 eV, and the next band begins 3.20 eV above that."]}, "run_times": {"this_property": ["Our DFT code, r²SCAN single point with density of states, 2 runs (34 atoms, 54 k-points, 432-point k-mesh for the density of states): 62 to 63 s each on 16 vCPUs (AMD EPYC).", "Of these, the runs added for the analysis of the shells (methods run: r²SCAN) used 17 vCPU-minutes.", "Of these, the runs added for the analysis of the band edges (methods run: r²SCAN) used 17 vCPU-minutes.", "A calculation may also rest on runs that weren't added for it."]}}